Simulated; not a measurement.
{"material": "R3m ZrCl₂(0001) on Cmc2₁ Si₂N₂O(010)", "family": "junctions of semiconductors and insulators", "design": {"substrate": "Si2N2O", "film": "ZrCl2", "fit": 1}, "method": "One abrupt interface between two stoichiometric slabs in vacuum, at 0 K, with the film strained to the substrate. Indices are on the axes of each space group's standard setting. Each crystal was relaxed beforehand in r²SCAN+rVV10 in VASP. The learned potential PET-MAD ranked its faces and endings, and with D3 chose the arrangement, and but for magnetic metals and some other magnets set the film's thinning and inner displacements and each slab's far face, which DFT holds as they are. r²SCAN+rVV10 in our DFT code (PAW, 480 eV, dipole correction) relaxed up to 6 Å on each side of the interface, and the same atoms of each slab alone, for up to three pairs of endings. The values are those of the pair with the highest work of separation less the cost of its two cuts, which is the potential's less what the bare slabs gain in DFT. Band edges are those of the unstrained bulk crystals in HSE06, plus any spin–orbit shift from r²SCAN in VASP, lined up by the atoms' potentials in each slab's middle, and followed to the interface along any field there.", "check_against_measurements": {"summary": "The valence offsets were compared with published measurements on 103 pairs, whatever face was measured, and the conduction offsets on 40, many of them derived from measured gaps. They were 0.91 and 0.93 eV off (root mean square). Half of the valence offsets were within 0.38 eV, but 19 missed by over 1 eV, and the worst by 3.9 eV. Sorted afterwards, those with a face that is said to be made neutral by a partly filled plane, or with a warning of a field, did no better than predicting no change, and those with a gap of over 6 eV were about 1.2 eV off. The work and the dipole are unchecked. About a fifth of the library was added after this comparison: most of its magnets, ordered alloys and semimetals, every crystal of over 24 atoms, and those with Pr, Nd or a noble gas.", "properties": {"valence offset": {"bar": "missed, with a mean error in a change of 0.92 eV, against a bar of 0.35 and 1.76 for predicting no change", "least_change_taken_as_resolved": "0.95 eV"}, "conduction offset": {"bar": "missed, with a mean error in a change of 0.70 eV, against a bar of 0.35 and 1.42 for predicting no change", "least_change_taken_as_resolved": "0.95 eV"}}}, "known_limit": "Our DFT code often warns that a k-mesh, which is shifted off Γ, lacks the crystal's symmetry. For 107 bulk crystals with that warning, the HSE06 gaps were within 0.1 eV of VASP's. Its effect on the slabs is untested.", "warnings": ["Nothing tests how far the two crystals would react in time, or whether this interface could be grown. Other faces, endings or oxygen contents can give very different values."], "substrate": {"formula": "Si2N2O", "space_group": "Cmc2_1", "lattice_lengths_A": [8.874, 5.489, 4.849], "face": "(010)", "cells_in_the_ending": 1, "outer_planes_before_relaxing": "Si₂N₂, O at 0.5 Å, O at 0.9 Å, Si₂N₂ at 1.3 Å", "on_the_relaxed_bare_face": "each element's outermost atom lies at a depth of 0.0 Å for N, 0.0 Å for O and 0.4 Å for Si", "hse06_gap_eV": 6.65, "r2scan_rvv10_gap_without_spin_orbit_coupling_eV": 5.54, "spin_orbit_coupling_included": false, "bare_ionisation_energy_eV": 7.92, "bare_electron_affinity_eV": 1.27}, "film": {"formula": "ZrCl2", "space_group": "R3m", "lattice_lengths_A": [3.389, 3.389, 19.423], "face": "(0001)", "cells_in_the_ending": 1, "outer_planes_before_relaxing": "Cl, Zr at 1.7 Å", "on_the_relaxed_bare_face": "each element's outermost atom lies at a depth of 0.0 Å for Cl and 1.7 Å for Zr", "note": "The lattice lengths are the unstrained crystal's, and the bare levels the strained film's.", "hse06_gap_eV": 1.37, "r2scan_rvv10_gap_without_spin_orbit_coupling_eV": 1.02, "spin_orbit_coupling_included": true, "bare_ionisation_energy_eV": 4.28, "bare_electron_affinity_eV": 2.91}, "fit": "9 cells of ZrCl₂(0001) on 2 of Si₂N₂O(010), with [11-20] along [001], in 86.1 Å² and 248 atoms; the film is strained by +0.8% and −4.6% in the plane and +1.2% along its normal", "values": {"valence_offset_eV": 3.37, "conduction_offset_eV": -1.92, "work_of_separation_J_per_m2": 0.23, "shortest_distance_across_A": 3.1, "interface_dipole_eV": -0.27, "alignment": "straddling (type I), with the lower conduction edge in ZrCl₂ and the higher valence edge in ZrCl₂"}, "standard_errors": {}, "definitions": {"valence_offset_eV": "The film's valence edge less the substrate's.", "conduction_offset_eV": "The film's conduction edge less the substrate's.", "work_of_separation_J_per_m2": "The energy to part the interface into two relaxed slabs, with the film still strained.", "shortest_distance_across_A": "The shortest distance between an atom of the substrate and one of the film.", "interface_dipole_eV": "How far joining raises the film's levels against the substrate's, from where a common vacuum level puts them."}, "search": ["the learned potential PET-MAD, with D3's dispersion, relaxed 32 placings of 2 pairs of endings, and has a work of separation of 0.24 J/m² for this one", "Si₂N₂O ends, before relaxing and in one cell of its face, in Si₂N₂, O at 0.5 Å, O at 0.9 Å, Si₂N₂ at 1.3 Å", "ZrCl₂ ends, before relaxing and in one cell of its face, in Cl, Zr at 1.7 Å"], "other_endings": ["in the same DFT with Si₂N₂O ending in O, Si₂N₂ at 0.4 Å, Si₂N₂ at 1.9 Å, O at 2.3 Å, which ranks 0.22 J/m² behind: valence offset +2.87 eV, conduction offset −2.42 eV, dipole −0.26 eV and work of separation 0.22 J/m², with a bare ionisation energy of 7.41 eV for Si₂N₂O and Cl–O nearest across (its joined cell's furthest atom, of Si, moved 0.38 Å)"], "bonding": "shortest distance across 3.10 Å (Cl–N, the film's atom first); contacts within 1.17 times their covalent radii and 0.7 Å of both atoms' shortest: none", "structure": {"cell_A": [[-9.698, 0.0, 0.0], [-4.849, -8.874, 0.0], [0.0, 0.0, 57.6]], "symbols": "N N Si Si O O Si Si N N N N Si Si O O Si Si N N N N Si Si O O Si Si N N N N Si Si O O Si Si N N N N Si Si O O Si Si N N N N Si Si O O Si Si N N N N Si Si O O Si Si N N N N Si Si O O Si Si N N N N Si Si O O Si Si N N N N Si Si O O Si Si N N N N Si Si O O Si Si N N N N Si Si O O Si Si N N N N Si Si O O Si Si N N N N Si Si O O Si Si N N Cl Zr Cl Cl Zr Cl Cl Zr Cl Cl Zr Cl Cl Zr Cl Cl Zr Cl Cl Zr Cl Cl Zr Cl Cl Zr Cl Cl Zr Cl Cl Zr Cl Cl Zr Cl Cl Zr Cl Cl Zr Cl Cl Zr Cl Cl Zr Cl Cl Zr Cl Cl Zr Cl Cl Zr Cl Cl Zr Cl Cl Zr Cl Cl Zr Cl Cl Zr Cl Cl Zr Cl Cl Zr Cl Cl Zr Cl Cl Zr Cl Cl Zr Cl Cl Zr Cl Cl Zr Cl Cl Zr Cl Cl Zr Cl Cl Zr Cl Cl Zr Cl Cl Zr Cl Cl Zr Cl", "substrate_atoms": 140, "positions_from_the_learned_potential_A": [[-6.55, -2.57, 6.87], [-6.55, -6.3, 6.88], [-5.05, -2.98, 7.23], [-5.05, -5.89, 7.24], [-9.28, -4.44, 6.86], [-7.17, -8.87, 7.77], [-7.26, -1.6, 8.04], [-7.26, -7.27, 8.04], [-8.93, -2.06, 8.26], [-8.93, -6.82, 8.26], [-6.53, -6.98, 9.63], [-6.53, -1.9, 9.63], [-4.85, -7.3, 9.75], [-4.85, -1.57, 9.75], [-4.54, -0.0, 10.0], [-7.03, -4.44, 10.5], [-7.27, -6.02, 10.84], [-7.27, -2.86, 10.84], [-8.95, -6.38, 11.0], [-8.95, -2.49, 11.0], [-6.52, -2.51, 12.36], [-6.52, -6.37, 12.36], [-4.85, -2.87, 12.51], [-4.85, -6.0, 12.51], [-9.44, -4.44, 12.85], [-2.17, 0.0, 13.25], [-7.27, -1.57, 13.59], [-7.27, -7.31, 13.59], [-8.95, -1.93, 13.74], [-8.95, -6.94, 13.74], [-6.52, -6.94, 15.1], [-6.52, -1.93, 15.1], [-4.85, -7.31, 15.25], [-4.85, -1.57, 15.25], [-4.59, 0.0, 15.59], [-7.02, -4.44, 15.99], [-7.27, -6.0, 16.33], [-7.27, -2.87, 16.33], [-8.95, -6.37, 16.48], [-8.95, -2.51, 16.48], [-6.52, -2.51, 17.85], [-6.52, -6.37, 17.85], [-4.85, -2.87, 17.99], [-4.85, -6.0, 17.99], [-9.44, -4.44, 18.33], [-2.17, 0.0, 18.74], [-7.27, -1.57, 19.08], [-7.27, -7.31, 19.08], [-8.95, -1.93, 19.23], [-8.95, -6.94, 19.23], [-6.52, -6.93, 20.59], [-6.52, -1.94, 20.59], [-4.85, -7.3, 20.74], [-4.84, -1.58, 20.74], [-14.3, -8.87, 21.1], [-6.97, -4.44, 21.6], [-7.28, -6.01, 21.83], [-7.27, -2.86, 21.83], [-8.95, -6.33, 21.96], [-8.95, -2.54, 21.96], [-6.5, -2.38, 23.33], [-6.5, -6.5, 23.33], [-4.83, -2.84, 23.53], [-4.83, -6.04, 23.53], [-9.59, -4.44, 23.83], [-11.71, -8.87, 24.73], [-7.46, -1.46, 24.36], [-7.46, -7.42, 24.36], [-8.96, -1.88, 24.72], [-8.97, -7.0, 24.71], [-1.7, -2.57, 6.87], [-11.4, -6.3, 6.88], [-9.9, -2.98, 7.23], [-9.9, -5.89, 7.24], [-4.43, -4.44, 6.86], [-12.02, -8.87, 7.77], [-2.41, -1.6, 8.04], [-12.11, -7.27, 8.04], [-4.08, -2.06, 8.26], [-4.08, -6.82, 8.26], [-11.38, -6.98, 9.63], [-1.68, -1.9, 9.63], [-9.7, -7.3, 9.75], [-9.7, -1.57, 9.75], [-9.39, -0.0, 10.0], [-11.88, -4.44, 10.5], [-12.12, -6.02, 10.84], [-2.42, -2.86, 10.84], [-4.1, -6.38, 11.0], [-4.1, -2.49, 11.0], [-1.68, -2.51, 12.36], [-11.37, -6.37, 12.36], [-9.7, -2.87, 12.51], [-9.7, -6.0, 12.51], [-4.59, -4.44, 12.85], [-7.02, 0.0, 13.25], [-2.43, -1.57, 13.59], [-12.12, -7.31, 13.59], [-4.1, -1.93, 13.74], [-4.1, -6.94, 13.74], [-11.37, -6.94, 15.1], [-1.68, -1.93, 15.1], [-9.7, -7.31, 15.25], [-9.7, -1.57, 15.25], [-9.44, 0.0, 15.59], [-11.87, -4.44, 15.99], [-12.12, -6.0, 16.33], [-2.43, -2.87, 16.33], [-4.1, -6.37, 16.48], [-4.1, -2.51, 16.48], [-1.68, -2.51, 17.85], [-11.37, -6.37, 17.85], [-9.7, -2.87, 17.99], [-9.7, -6.0, 17.99], [-4.59, -4.44, 18.33], [-7.02, 0.0, 18.74], [-2.43, -1.57, 19.08], [-12.12, -7.31, 19.08], [-4.1, -1.93, 19.23], [-4.1, -6.94, 19.23], [-11.37, -6.93, 20.59], [-1.67, -1.94, 20.59], [-9.7, -7.3, 20.74], [-9.69, -1.58, 20.74], [-4.61, -0.0, 21.1], [-11.81, -4.43, 21.59], [-12.12, -6.0, 21.82], [-2.42, -2.86, 21.83], [-4.1, -6.33, 21.95], [-4.1, -2.54, 21.96], [-1.65, -2.38, 23.33], [-11.35, -6.49, 23.33], [-9.68, -2.83, 23.54], [-9.68, -6.04, 23.54], [-4.75, -4.44, 23.82], [-2.01, -0.01, 24.75], [-2.62, -1.46, 24.35], [-12.32, -7.42, 24.33], [-4.12, -1.87, 24.7], [-4.13, -7.0, 24.7], [-11.66, -4.32, 50.74], [-3.58, -3.31, 48.99], [-11.66, -4.32, 47.25], [-3.58, -3.29, 44.24], [-3.58, -5.24, 42.5], [-11.66, -6.25, 40.76], [-3.58, -5.26, 37.69], [-11.66, -4.25, 35.95], [-3.57, -5.26, 34.21], [-11.66, -4.23, 31.2], [-3.58, -3.23, 29.45], [-11.66, -4.24, 27.69], [-5.2, -4.32, 50.74], [-6.81, -3.31, 48.99], [-5.2, -4.32, 47.25], [-6.81, -3.29, 44.24], [-6.81, -5.24, 42.5], [-5.19, -6.25, 40.76], [-6.81, -5.26, 37.69], [-5.19, -4.25, 35.95], [-6.81, -5.26, 34.21], [-5.2, -4.24, 31.19], [-6.81, -3.23, 29.44], [-5.19, -4.24, 27.69], [-8.43, -4.32, 50.74], [-10.05, -3.31, 48.99], [-8.43, -4.32, 47.25], [-10.04, -3.29, 44.24], [-10.04, -5.24, 42.5], [-8.42, -6.25, 40.76], [-10.04, -5.26, 37.69], [-8.42, -4.25, 35.95], [-10.04, -5.26, 34.21], [-8.43, -4.24, 31.19], [-10.05, -3.23, 29.44], [-8.44, -4.24, 27.7], [-10.05, -1.37, 50.74], [-1.96, -0.35, 48.99], [-10.04, -1.36, 47.25], [-1.96, -0.33, 44.24], [-1.96, -2.28, 42.5], [-10.04, -3.29, 40.76], [-1.96, -2.3, 37.69], [-10.04, -1.29, 35.95], [-1.96, -2.3, 34.21], [-10.05, -1.29, 31.2], [-1.96, -0.25, 29.46], [-10.06, -1.27, 27.72], [-3.58, -1.37, 50.74], [-5.2, -0.35, 48.99], [-3.58, -1.36, 47.25], [-5.19, -0.33, 44.24], [-5.19, -2.28, 42.5], [-3.57, -3.29, 40.76], [-5.19, -2.3, 37.69], [-3.58, -1.29, 35.95], [-5.19, -2.3, 34.21], [-3.58, -1.28, 31.2], [-5.2, -0.27, 29.46], [-3.58, -1.27, 27.74], [-6.81, -1.37, 50.74], [-8.43, -0.35, 48.99], [-6.81, -1.36, 47.25], [-8.42, -0.33, 44.24], [-8.42, -2.28, 42.5], [-6.81, -3.29, 40.76], [-8.42, -2.3, 37.69], [-6.81, -1.29, 35.95], [-8.42, -2.3, 34.21], [-6.81, -1.29, 31.21], [-8.43, -0.28, 29.46], [-6.81, -1.29, 27.7], [-13.28, -7.28, 50.74], [-5.2, -6.27, 48.99], [-13.28, -7.28, 47.25], [-5.19, -6.25, 44.24], [-5.19, -8.2, 42.5], [-8.42, -0.33, 40.76], [-5.19, -8.22, 37.69], [-13.27, -7.21, 35.95], [-5.19, -8.22, 34.21], [-13.28, -7.2, 31.2], [-5.2, -6.18, 29.45], [-13.27, -7.21, 27.75], [-6.81, -7.28, 50.74], [-8.43, -6.27, 48.99], [-6.81, -7.28, 47.25], [-8.42, -6.25, 44.24], [-8.42, -8.2, 42.5], [-1.96, -0.33, 40.76], [-8.42, -8.22, 37.69], [-6.81, -7.21, 35.95], [-8.42, -8.22, 34.21], [-6.82, -7.19, 31.21], [-8.43, -6.18, 29.44], [-6.81, -7.19, 27.69], [-10.05, -7.28, 50.74], [-11.66, -6.27, 48.99], [-10.04, -7.28, 47.25], [-11.66, -6.25, 44.24], [-11.66, -8.2, 42.5], [-5.19, -0.33, 40.76], [-11.66, -8.22, 37.69], [-10.04, -7.21, 35.95], [-11.66, -8.22, 34.21], [-10.05, -7.2, 31.2], [-11.66, -6.18, 29.46], [-10.06, -7.2, 27.73]], "relaxed_positions_A": [[-6.55, -2.57, 6.87], [-6.55, -6.3, 6.88], [-5.05, -2.98, 7.23], [-5.05, -5.89, 7.24], [-9.28, -4.44, 6.86], [-7.17, -8.87, 7.77], [-7.26, -1.6, 8.04], [-7.26, -7.27, 8.04], [-8.93, -2.06, 8.26], [-8.93, -6.82, 8.26], [-6.53, -6.98, 9.63], [-6.53, -1.9, 9.63], [-4.85, -7.3, 9.75], [-4.85, -1.57, 9.75], [-4.54, -0.0, 10.0], [-7.03, -4.44, 10.5], [-7.27, -6.02, 10.84], [-7.27, -2.86, 10.84], [-8.95, -6.38, 11.0], [-8.95, -2.49, 11.0], [-6.52, -2.51, 12.36], [-6.52, -6.37, 12.36], [-4.85, -2.87, 12.51], [-4.85, -6.0, 12.51], [-9.44, -4.44, 12.85], [-2.17, 0.0, 13.25], [-7.27, -1.57, 13.59], [-7.27, -7.31, 13.59], [-8.95, -1.93, 13.74], [-8.95, -6.94, 13.74], [-6.52, -6.94, 15.1], [-6.52, -1.93, 15.1], [-4.85, -7.31, 15.25], [-4.85, -1.57, 15.25], [-4.59, 0.0, 15.59], [-7.02, -4.44, 15.99], [-7.27, -6.0, 16.33], [-7.27, -2.87, 16.33], [-8.95, -6.37, 16.48], [-8.95, -2.51, 16.48], [-6.52, -2.51, 17.85], [-6.52, -6.37, 17.85], [-4.85, -2.87, 17.99], [-4.85, -6.0, 17.99], [-9.44, -4.44, 18.33], [-2.17, 0.0, 18.74], [-7.27, -1.57, 19.08], [-7.27, -7.31, 19.08], [-8.95, -1.93, 19.23], [-8.95, -6.94, 19.23], [-6.52, -6.94, 20.59], [-6.52, -1.94, 20.59], [-4.85, -7.3, 20.75], [-4.85, -1.58, 20.75], [-14.29, -8.87, 21.1], [-6.96, -4.44, 21.59], [-7.28, -6.01, 21.83], [-7.28, -2.87, 21.83], [-8.96, -6.33, 21.96], [-8.95, -2.54, 21.96], [-6.5, -2.38, 23.33], [-6.5, -6.5, 23.33], [-4.83, -2.84, 23.54], [-4.84, -6.04, 23.54], [-9.6, -4.44, 23.83], [-11.71, -8.87, 24.72], [-7.46, -1.47, 24.38], [-7.46, -7.41, 24.39], [-8.96, -1.9, 24.73], [-8.97, -6.99, 24.72], [-1.7, -2.57, 6.87], [-11.4, -6.3, 6.88], [-9.9, -2.98, 7.23], [-9.9, -5.89, 7.24], [-4.43, -4.44, 6.86], [-12.02, -8.87, 7.77], [-2.41, -1.6, 8.04], [-12.11, -7.27, 8.04], [-4.08, -2.06, 8.26], [-4.08, -6.82, 8.26], [-11.38, -6.98, 9.63], [-1.68, -1.9, 9.63], [-9.7, -7.3, 9.75], [-9.7, -1.57, 9.75], [-9.39, -0.0, 10.0], [-11.88, -4.44, 10.5], [-12.12, -6.02, 10.84], [-2.42, -2.86, 10.84], [-4.1, -6.38, 11.0], [-4.1, -2.49, 11.0], [-1.68, -2.51, 12.36], [-11.37, -6.37, 12.36], [-9.7, -2.87, 12.51], [-9.7, -6.0, 12.51], [-4.59, -4.44, 12.85], [-7.02, 0.0, 13.25], [-2.43, -1.57, 13.59], [-12.12, -7.31, 13.59], [-4.1, -1.93, 13.74], [-4.1, -6.94, 13.74], [-11.37, -6.94, 15.1], [-1.68, -1.93, 15.1], [-9.7, -7.31, 15.25], [-9.7, -1.57, 15.25], [-9.44, 0.0, 15.59], [-11.87, -4.44, 15.99], [-12.12, -6.0, 16.33], [-2.43, -2.87, 16.33], [-4.1, -6.37, 16.48], [-4.1, -2.51, 16.48], [-1.68, -2.51, 17.85], [-11.37, -6.37, 17.85], [-9.7, -2.87, 17.99], [-9.7, -6.0, 17.99], [-4.59, -4.44, 18.33], [-7.02, 0.0, 18.74], [-2.43, -1.57, 19.08], [-12.12, -7.31, 19.08], [-4.1, -1.93, 19.23], [-4.1, -6.94, 19.23], [-11.37, -6.94, 20.59], [-1.67, -1.93, 20.59], [-9.69, -7.3, 20.75], [-9.69, -1.58, 20.75], [-4.59, -0.0, 21.1], [-11.8, -4.43, 21.58], [-12.12, -6.0, 21.83], [-2.42, -2.87, 21.83], [-4.11, -6.33, 21.96], [-4.1, -2.54, 21.96], [-1.65, -2.38, 23.33], [-11.35, -6.49, 23.32], [-9.68, -2.83, 23.55], [-9.68, -6.04, 23.55], [-4.75, -4.44, 23.83], [-2.02, -0.0, 24.73], [-2.62, -1.46, 24.36], [-12.32, -7.41, 24.35], [-4.12, -1.89, 24.72], [-4.13, -7.0, 24.71], [-11.67, -4.35, 50.77], [-3.59, -3.34, 49.03], [-11.67, -4.35, 47.29], [-3.58, -3.32, 44.28], [-3.58, -5.27, 42.54], [-11.66, -6.28, 40.79], [-3.58, -5.29, 37.72], [-11.66, -4.28, 35.98], [-3.58, -5.29, 34.24], [-11.66, -4.23, 31.19], [-3.58, -3.23, 29.44], [-11.67, -4.24, 27.69], [-5.2, -4.35, 50.77], [-6.82, -3.34, 49.03], [-5.2, -4.35, 47.29], [-6.81, -3.32, 44.28], [-6.81, -5.27, 42.54], [-5.2, -6.28, 40.79], [-6.81, -5.29, 37.72], [-5.2, -4.28, 35.98], [-6.81, -5.29, 34.24], [-5.2, -4.24, 31.18], [-6.82, -3.24, 29.44], [-5.19, -4.24, 27.69], [-8.44, -4.35, 50.77], [-10.05, -3.34, 49.03], [-8.43, -4.35, 47.29], [-10.05, -3.32, 44.28], [-10.05, -5.27, 42.54], [-8.43, -6.28, 40.79], [-10.05, -5.29, 37.72], [-8.43, -4.28, 35.98], [-10.05, -5.29, 34.24], [-8.43, -4.24, 31.18], [-10.05, -3.23, 29.44], [-8.43, -4.24, 27.69], [-10.05, -1.39, 50.77], [-1.97, -0.38, 49.03], [-10.05, -1.39, 47.29], [-1.97, -0.36, 44.28], [-1.96, -2.31, 42.54], [-10.05, -3.32, 40.79], [-1.97, -2.33, 37.72], [-10.05, -1.32, 35.98], [-1.96, -2.33, 34.24], [-10.05, -1.28, 31.19], [-1.96, -0.27, 29.46], [-10.06, -1.27, 27.72], [-3.59, -1.39, 50.77], [-5.2, -0.38, 49.03], [-3.58, -1.39, 47.29], [-5.2, -0.36, 44.28], [-5.2, -2.31, 42.54], [-3.58, -3.32, 40.79], [-5.2, -2.33, 37.72], [-3.58, -1.32, 35.98], [-5.2, -2.33, 34.24], [-3.58, -1.28, 31.19], [-5.2, -0.27, 29.46], [-3.58, -1.27, 27.74], [-6.82, -1.39, 50.77], [-8.43, -0.38, 49.03], [-6.82, -1.39, 47.29], [-8.43, -0.36, 44.28], [-8.43, -2.31, 42.54], [-6.81, -3.32, 40.79], [-8.43, -2.33, 37.72], [-6.81, -1.32, 35.98], [-8.43, -2.33, 34.24], [-6.82, -1.29, 31.19], [-8.43, -0.28, 29.46], [-6.81, -1.29, 27.7], [-13.28, -7.31, 50.77], [-5.2, -6.3, 49.03], [-13.28, -7.31, 47.29], [-5.2, -6.28, 44.28], [-5.2, -8.22, 42.54], [-8.43, -0.36, 40.79], [-5.2, -8.25, 37.72], [-13.28, -7.24, 35.98], [-5.2, -8.25, 34.24], [-13.28, -7.19, 31.19], [-5.2, -6.18, 29.45], [-13.27, -7.21, 27.75], [-6.82, -7.31, 50.77], [-8.43, -6.3, 49.03], [-6.82, -7.31, 47.29], [-8.43, -6.28, 44.28], [-8.43, -8.22, 42.54], [-1.96, -0.36, 40.79], [-8.43, -8.25, 37.72], [-6.81, -7.24, 35.98], [-8.43, -8.25, 34.24], [-6.82, -7.19, 31.19], [-8.43, -6.18, 29.44], [-6.81, -7.19, 27.68], [-10.05, -7.31, 50.77], [-11.67, -6.3, 49.03], [-10.05, -7.31, 47.29], [-11.66, -6.28, 44.28], [-11.66, -8.22, 42.54], [-5.2, -0.36, 40.79], [-11.66, -8.25, 37.72], [-10.05, -7.24, 35.98], [-11.66, -8.25, 34.24], [-10.04, -7.19, 31.19], [-11.66, -6.19, 29.46], [-10.06, -7.2, 27.72]], "largest_force_eV_per_A": 0.061}, "run_times": ["structure search with the learned potential PET-MAD and D3 (248 atoms): 561 s on 16 vCPUs (AMD EPYC).", "r²SCAN+rVV10 potentials and edges of a bulk crystal in our DFT code, 2 runs (3 to 10 atoms): 5 to 12 s each on 16 vCPUs (AMD EPYC).", "HSE06 band edges of a bulk crystal in our DFT code, 2 runs (3 to 10 atoms): 7 to 15 s each on 16 vCPUs (AMD EPYC, Intel Xeon).", "r²SCAN+rVV10 relaxation of a slab in our DFT code, 5 runs (108 to 248 atoms): 87 to 701 s each on 16 vCPUs (Intel Xeon).", "r²SCAN+rVV10 single point of a slab in our DFT code, 2 runs (248 atoms): 347 to 420 s each on 60 vCPUs (Intel Xeon).", "r²SCAN+rVV10 single point of a slab in our DFT code, 3 runs (108 to 140 atoms): 65 to 145 s each on 16 vCPUs (AMD EPYC, Intel Xeon)."]}